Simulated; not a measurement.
{"series": "Mo clusters on Rh(111)", "what_changes": "the number of atoms", "about": "These values are gathered from the members' own records, and the series may have further members that aren't given here. A pair of members is compared in the methods that have both. The methods disagree on it if two put it in opposite orders, each by more than any stated margin, and it's otherwise too close to tell if one is within that margin. Signs are counted likewise. A percentage is null where the mean size is within the margin. Agreement between methods doesn't show that they're right.", "quantities": [{"quantity": "binding of the last atom, against a lone adatom, in eV", "methods_and_checks": ["Slab DFT in our DFT code, on the lowest flat and heaped clusters that a search with learned potentials and DFT found. Each semilocal method relaxed those, and any hybrid's or VASP's values are single points. A positive binding is a gain. One that breaks or much stretches a bond of the slab counts as reacted, and is used only where no other was found, or where most clusters react. A cluster is heaped if an atom sits on top of others, or stands over 1.2 Å above one and clearly further from the slab, so an upright one counts. Any other is called flat, and can be tilted, puckered or even three-dimensional. Either may be a saddle. This method missed our own marks against measurements. In r²SCAN+rVV10, dimers' binding on metals had a median error of 47% (0.09 eV; always guessing the measured median gives 34%), too strong in 6 of 14, with the right sign in 10 of 11 changes over 0.1 eV. Lone atoms' binding, nearly all on metals, had a median error of 26% (0.53 eV; always guessing the measured median gives 15%), too strong in 21 of 26, with the right sign in 48 of 62 changes over 0.1 eV. Whether the flat cluster of six is the lower gave the observed wetting in 50 of 59 pairs, and wrongly said 'wets' in 9 and 'does not wet' in 0, while guessing that metals alone are wetted gets 50. No nitride, silica or passivated face was among these. The search can miss a form's lowest cluster, and the slab, its mesh or a sheet's cell can be too small. A search of twice the effort from another seed, on 25 random pairs whose surface mostly stays intact, ended over 0.1 eV lower for 8 of 129 structures and as much higher for 1 (by at most 1.2 eV, or 11% of that one's binding against free atoms). It found 6 forms that the first hadn't, and missed 3. With a denser mesh (and a metal one layer thicker) or a wider sheet, the binding per atom of 12 clusters of four against free atoms moved by at most 0.09 eV (2%). Heaped less flat moved by at most 0.11 eV (10% of its mean size), but for one case whose new search missed the lowest heap, by 2.0 eV."], "members": [{"member": "2 atoms", "note": "Its own record lists doubts.", "PBEsol": 0.01, "r²SCAN+rVV10": 0.02, "RPBE": 0.0}, {"member": "3 atoms", "note": "Its own record lists doubts.", "PBEsol": 1.05, "r²SCAN+rVV10": 1.0, "RPBE": 0.92}, {"member": "4 atoms", "note": "A reacted structure lies 0.9 eV lower in PBEsol. Its own record lists doubts.", "PBEsol": 0.57, "r²SCAN+rVV10": 0.52, "RPBE": 0.43}, {"member": "5 atoms", "note": "Its own record lists doubts.", "PBEsol": 0.62, "r²SCAN+rVV10": 0.59, "RPBE": 0.51}, {"member": "6 atoms", "note": "Its own record lists doubts.", "PBEsol": 0.6, "r²SCAN+rVV10": 0.59, "RPBE": 0.47}], "agreement": {"margin": 0.05, "all methods": {"on_each_member's_sign": {"agree": 4, "disagree": 0, "too_close_to_tell": 1}, "on_each_pair's_order": {"agree": 7, "disagree": 0, "too_close_to_tell": 3}}, "r²SCAN+rVV10 against PBEsol": {"on_each_member's_sign": {"agree": 4, "disagree": 0, "too_close_to_tell": 1}, "on_each_pair's_order": {"agree": 7, "disagree": 0, "too_close_to_tell": 3}, "mean_difference": -0.026, "mean_absolute_difference_as_percent_of_the_mean_size": 5.3, "mean_absolute_difference_in_changes_between_members_as_percent_of_their_mean_size": 7.5}, "RPBE against PBEsol": {"on_each_member's_sign": {"agree": 4, "disagree": 0, "too_close_to_tell": 1}, "on_each_pair's_order": {"agree": 7, "disagree": 0, "too_close_to_tell": 3}, "mean_difference": -0.104, "mean_absolute_difference_as_percent_of_the_mean_size": 18.2, "mean_absolute_difference_in_changes_between_members_as_percent_of_their_mean_size": 13.1}}}, {"quantity": "energy per atom over the bulk metal, in eV", "methods_and_checks": ["Slab DFT in our DFT code, on the lowest flat and heaped clusters that a search with learned potentials and DFT found. Each semilocal method relaxed those, and any hybrid's or VASP's values are single points. A positive binding is a gain. One that breaks or much stretches a bond of the slab counts as reacted, and is used only where no other was found, or where most clusters react. A cluster is heaped if an atom sits on top of others, or stands over 1.2 Å above one and clearly further from the slab, so an upright one counts. Any other is called flat, and can be tilted, puckered or even three-dimensional. Either may be a saddle. This method missed our own marks against measurements. In r²SCAN+rVV10, dimers' binding on metals had a median error of 47% (0.09 eV; always guessing the measured median gives 34%), too strong in 6 of 14, with the right sign in 10 of 11 changes over 0.1 eV. Lone atoms' binding, nearly all on metals, had a median error of 26% (0.53 eV; always guessing the measured median gives 15%), too strong in 21 of 26, with the right sign in 48 of 62 changes over 0.1 eV. Whether the flat cluster of six is the lower gave the observed wetting in 50 of 59 pairs, and wrongly said 'wets' in 9 and 'does not wet' in 0, while guessing that metals alone are wetted gets 50. No nitride, silica or passivated face was among these. The search can miss a form's lowest cluster, and the slab, its mesh or a sheet's cell can be too small. A search of twice the effort from another seed, on 25 random pairs whose surface mostly stays intact, ended over 0.1 eV lower for 8 of 129 structures and as much higher for 1 (by at most 1.2 eV, or 11% of that one's binding against free atoms). It found 6 forms that the first hadn't, and missed 3. With a denser mesh (and a metal one layer thicker) or a wider sheet, the binding per atom of 12 clusters of four against free atoms moved by at most 0.09 eV (2%). Heaped less flat moved by at most 0.11 eV (10% of its mean size), but for one case whose new search missed the lowest heap, by 2.0 eV."], "members": [{"member": "2 atoms", "note": "Its own record lists doubts.", "PBEsol": 1.45, "r²SCAN+rVV10": 1.45, "RPBE": 1.32}, {"member": "3 atoms", "note": "Its own record lists doubts.", "PBEsol": 1.1, "r²SCAN+rVV10": 1.13, "RPBE": 1.01}, {"member": "4 atoms", "note": "A reacted structure lies 0.9 eV lower in PBEsol. Its own record lists doubts.", "PBEsol": 1.04, "r²SCAN+rVV10": 1.08, "RPBE": 0.98}, {"member": "5 atoms", "note": "Its own record lists doubts.", "PBEsol": 1.0, "r²SCAN+rVV10": 1.04, "RPBE": 0.94}, {"member": "6 atoms", "note": "Its own record lists doubts.", "PBEsol": 0.98, "r²SCAN+rVV10": 1.01, "RPBE": 0.93}], "agreement": {"margin": 0.04, "all methods": {"on_each_member's_sign": {"agree": 5, "disagree": 0}, "on_each_pair's_order": {"agree": 7, "disagree": 0, "too_close_to_tell": 3}}, "r²SCAN+rVV10 against PBEsol": {"on_each_member's_sign": {"agree": 5, "disagree": 0}, "on_each_pair's_order": {"agree": 8, "disagree": 0, "too_close_to_tell": 2}, "mean_difference": 0.028, "mean_absolute_difference_as_percent_of_the_mean_size": 2.5, "mean_absolute_difference_in_changes_between_members_as_percent_of_their_mean_size": 8.7}, "RPBE against PBEsol": {"on_each_member's_sign": {"agree": 5, "disagree": 0}, "on_each_pair's_order": {"agree": 7, "disagree": 0, "too_close_to_tell": 3}, "mean_difference": -0.078, "mean_absolute_difference_as_percent_of_the_mean_size": 7.0, "mean_absolute_difference_in_changes_between_members_as_percent_of_their_mean_size": 18.3}}}, {"quantity": "heaped less flat, for the whole cluster (positive if flat is lower), in eV", "methods_and_checks": ["Slab DFT in our DFT code, on the lowest flat and heaped clusters that a search with learned potentials and DFT found. Each semilocal method relaxed those, and any hybrid's or VASP's values are single points. A positive binding is a gain. One that breaks or much stretches a bond of the slab counts as reacted, and is used only where no other was found, or where most clusters react. A cluster is heaped if an atom sits on top of others, or stands over 1.2 Å above one and clearly further from the slab, so an upright one counts. Any other is called flat, and can be tilted, puckered or even three-dimensional. Either may be a saddle. This method missed our own marks against measurements. In r²SCAN+rVV10, dimers' binding on metals had a median error of 47% (0.09 eV; always guessing the measured median gives 34%), too strong in 6 of 14, with the right sign in 10 of 11 changes over 0.1 eV. Lone atoms' binding, nearly all on metals, had a median error of 26% (0.53 eV; always guessing the measured median gives 15%), too strong in 21 of 26, with the right sign in 48 of 62 changes over 0.1 eV. Whether the flat cluster of six is the lower gave the observed wetting in 50 of 59 pairs, and wrongly said 'wets' in 9 and 'does not wet' in 0, while guessing that metals alone are wetted gets 50. No nitride, silica or passivated face was among these. The search can miss a form's lowest cluster, and the slab, its mesh or a sheet's cell can be too small. A search of twice the effort from another seed, on 25 random pairs whose surface mostly stays intact, ended over 0.1 eV lower for 8 of 129 structures and as much higher for 1 (by at most 1.2 eV, or 11% of that one's binding against free atoms). It found 6 forms that the first hadn't, and missed 3. With a denser mesh (and a metal one layer thicker) or a wider sheet, the binding per atom of 12 clusters of four against free atoms moved by at most 0.09 eV (2%). Heaped less flat moved by at most 0.11 eV (10% of its mean size), but for one case whose new search missed the lowest heap, by 2.0 eV."], "members": [{"member": "4 atoms", "note": "A reacted structure lies 0.9 eV lower in PBEsol. Its own record lists doubts.", "PBEsol": 1.58, "r²SCAN+rVV10": 1.53, "RPBE": 1.21}, {"member": "5 atoms", "note": "Its own record lists doubts.", "PBEsol": 1.13, "r²SCAN+rVV10": 1.11, "RPBE": 0.88}, {"member": "6 atoms", "note": "Its own record lists doubts.", "PBEsol": 0.81, "r²SCAN+rVV10": 0.8, "RPBE": 0.61}], "agreement": {"margin": 0.05, "all methods": {"on_each_member's_sign": {"agree": 3, "disagree": 0}, "on_each_pair's_order": {"agree": 3, "disagree": 0}}, "r²SCAN+rVV10 against PBEsol": {"on_each_member's_sign": {"agree": 3, "disagree": 0}, "on_each_pair's_order": {"agree": 3, "disagree": 0}, "mean_difference": -0.0267, "mean_absolute_difference_as_percent_of_the_mean_size": 2.3, "mean_absolute_difference_in_changes_between_members_as_percent_of_their_mean_size": 5.2}, "RPBE against PBEsol": {"on_each_member's_sign": {"agree": 3, "disagree": 0}, "on_each_pair's_order": {"agree": 3, "disagree": 0}, "mean_difference": -0.273, "mean_absolute_difference_as_percent_of_the_mean_size": 23.3, "mean_absolute_difference_in_changes_between_members_as_percent_of_their_mean_size": 22.1}}}]}